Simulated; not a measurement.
{"series": "Ordered monolayers: R = undec-10-enyl; bare Ir(111); 4.49 molecules per nm²", "what_changes": "the head", "about": "These values are gathered from the members' own records, and the series may have further members that aren't given here. A pair of members is compared in the methods that have both. The methods disagree on it if two put it in opposite orders, each by more than any stated margin, and it's otherwise too close to tell if one is within that margin. Signs are counted likewise. A percentage is null where the mean size is within the margin. Agreement between methods doesn't show that they're right.", "quantities": [{"quantity": "the energy of the equation, per molecule, in eV"}, {"quantity": "the change of work function, in eV", "methods_and_checks": ["Plane-wave PAW DFT in VASP 6.6.1, at 0 K with no vibrations. rev-vdW-DF2 relaxed the structures, and r²SCAN+rVV10, optB88-vdW and BEEF-vdW are single points on those. These calculations missed our marks against measured monolayers, as their changes of work function are off by 69 to 87%, mostly too negative, and their energies are unchecked. A second, harder search of 55 random layers found a packing over 0.1 eV lower for 3 of them, by up to 0.3 eV (16%). It moved their changes of work function, which depend strongly on the packing, by about 0.14 eV (12%) on average, and by up to 1.6 eV."], "members": [{"member": "R–COOH → RCOO* + ½ H₂", "rev-vdW-DF2": -1.84, "r²SCAN+rVV10": -1.82, "optB88-vdW": -1.78, "BEEF-vdW": -1.66}, {"member": "R–PO(OH)₂ → RPO₃H* + ½ H₂", "rev-vdW-DF2": -2.37, "r²SCAN+rVV10": -2.33, "optB88-vdW": -2.32, "BEEF-vdW": -2.18}, {"member": "R–SH → RS* + ½ H₂", "rev-vdW-DF2": -1.8, "r²SCAN+rVV10": -1.76, "optB88-vdW": -1.75, "BEEF-vdW": -1.63}], "agreement": {"margin": 0.3, "all methods": {"on_each_member's_sign": {"agree": 3, "disagree": 0}, "on_each_pair's_order": {"agree": 2, "disagree": 0, "too_close_to_tell": 1}}, "r²SCAN+rVV10 against rev-vdW-DF2": {"on_each_member's_sign": {"agree": 3, "disagree": 0}, "on_each_pair's_order": {"agree": 2, "disagree": 0, "too_close_to_tell": 1}, "mean_difference": 0.0333, "mean_absolute_difference_as_percent_of_the_mean_size": 1.7, "mean_absolute_difference_in_changes_between_members_as_percent_of_their_mean_size": 3.5}, "optB88-vdW against rev-vdW-DF2": {"on_each_member's_sign": {"agree": 3, "disagree": 0}, "on_each_pair's_order": {"agree": 2, "disagree": 0, "too_close_to_tell": 1}, "mean_difference": 0.0533, "mean_absolute_difference_as_percent_of_the_mean_size": 2.7, "mean_absolute_difference_in_changes_between_members_as_percent_of_their_mean_size": 1.8}, "BEEF-vdW against rev-vdW-DF2": {"on_each_member's_sign": {"agree": 3, "disagree": 0}, "on_each_pair's_order": {"agree": 2, "disagree": 0, "too_close_to_tell": 1}, "mean_difference": 0.18, "mean_absolute_difference_as_percent_of_the_mean_size": 9.0, "mean_absolute_difference_in_changes_between_members_as_percent_of_their_mean_size": 3.5}}}]}